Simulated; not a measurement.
{"material": "Cmcm HfGe₂(001) on I4/mmm OsAl₂(101)", "family": "metals on semiconductors and insulators", "design": {"substrate": "OsAl2", "film": "HfGe2", "fit": 1}, "method": "One abrupt interface between two stoichiometric slabs in vacuum, at 0 K, with the film strained to the substrate. Indices are on the axes of each space group's standard setting. Each crystal was relaxed beforehand in r²SCAN+rVV10 in VASP. The learned potential PET-MAD ranked its faces and endings, and with D3 chose the arrangement, and but for magnetic metals and some other magnets set the film's thinning and inner displacements and each slab's far face, which DFT holds as they are. r²SCAN+rVV10 in our DFT code (PAW, 480 eV, dipole correction) relaxed up to 6 Å on each side of the interface, and the same atoms of each slab alone, for up to three pairs of endings. The values are those of the pair with the highest work of separation less the cost of its two cuts, which is the potential's less what the bare slabs gain in DFT. Band edges are those of the unstrained bulk crystals in HSE06, plus any spin–orbit shift from r²SCAN in VASP, lined up by the atoms' potentials in each slab's middle, and followed to the interface along any field there.", "check_against_measurements": {"summary": "The barriers were compared with published measurements on 249 pairs, whatever face was measured and with a pair's two barriers related by its measured gap, and were 0.45 eV off for electrons and 0.53 for holes (root mean square), with the largest misses on wide gaps. Their differences between two substrates under one metal beat predicting none, though for electrons only narrowly without the gaps of over 5 eV, but those between two metals on one substrate didn't: they were 0.44 eV off against 0.38, though 70% of those measured at 0.2 eV or more had the right sign. The works were compared with those of 62 pairs, mostly from liquid drops on ceramics or glass and then raised by 28% (the median by which the solid metals' calculated surface energies exceed their liquids' measured surface tensions), and were 0.76 J/m² too high on average, most of all on nitrides, SiC and diamond, and their differences were worse than predicting none (1.04 against 0.54 J/m²). The dipole is unchecked. Where two metals' barriers were calculated to differ by 0.65 eV or more, the measured difference was typically a third of that, so a ranking of metals is the calculation's, and may not hold in real contacts. The 25 electron barriers that were calculated at 0.6 eV or less, with 1.5 eV or more for holes, were 0.5 eV too low on average. About a fifth of the library was added after this comparison: most of its magnets, ordered alloys and semimetals, every crystal of over 24 atoms, and those with Pr, Nd or a noble gas. Eleven electron barriers with those metals, seven of them Cr's, were then 0.77 eV off, or 0.43 without Cr on BN, which was 2.2 eV too low. Three more were stopped unfinished.", "properties": {"electron barrier": {"bar": "missed, with an error in a change of substrate of 0.63 eV, against a bar of 0.40 and 1.31 for predicting no change", "least_change_taken_as_resolved": "0.65 eV"}, "hole barrier": {"bar": "missed, with an error in a change of substrate of 0.80 eV, against a bar of 0.40 and 1.71 for predicting no change", "least_change_taken_as_resolved": "0.8 eV"}}, "failed": {"a barrier's change between two metals on one substrate": "an error of 0.44 eV, against a bar of 0.40 and 0.38 for predicting no change", "work of separation": "an error in a change of 1.04 J/m², against a bar of 0.45 and 0.54 for predicting no change"}}, "known_limit": "Against measurements of liquid metals on crystals with a gap, this method's works of separation did worse than predicting no change. They are those of ideal, clean faces, and can be many times the measured ones, above all on diamond, SiC and nitrides. Our DFT code often warns that a k-mesh, which is shifted off Γ, lacks the crystal's symmetry. For 107 bulk crystals with that warning, the HSE06 gaps were within 0.1 eV of VASP's. Its effect on the slabs is untested.", "warnings": ["Nothing tests how far the two crystals would react in time, or whether this interface could be grown. Other faces, endings or oxygen contents can give very different values."], "caution": "Some of these results are doubtful; see the notes after them.", "substrate": {"formula": "OsAl2", "space_group": "I4/mmm", "lattice_lengths_A": [3.149, 3.149, 8.285], "face": "(101)", "cells_in_the_ending": 1, "outer_planes_before_relaxing": "Al, Os at 1.0 Å, Al at 2.0 Å, Al at 2.9 Å", "on_the_relaxed_bare_face": "each element's outermost atom lies at a depth of 0.0 Å for Al and 0.9 Å for Os", "hse06_gap_eV": 1.03, "r2scan_rvv10_gap_without_spin_orbit_coupling_eV": 0.5, "spin_orbit_coupling_included": true, "bare_ionisation_energy_eV": 4.62, "bare_electron_affinity_eV": 3.58}, "film": {"formula": "HfGe2", "space_group": "Cmcm", "lattice_lengths_A": [3.78, 14.938, 3.733], "face": "(001)", "cells_in_the_ending": 1, "outer_planes_before_relaxing": "HfGe₂, HfGe₂ at 1.9 Å", "on_the_relaxed_bare_face": "each element's outermost atom lies at a depth of 0.0 Å for Ge and 0.3 Å for Hf", "note": "The lattice lengths are the unstrained crystal's, and the bare levels the strained film's.", "bare_work_function_eV": 4.31}, "fit": "3 cells of HfGe₂(001) on 6 of OsAl₂(101), with [3-10] along [1-1-1], in 83.7 Å² and 207 atoms; the film is strained by +3.1% and −4.1% in the plane and +0.8% along its normal", "values": {"electron_barrier_eV": 0.78, "hole_barrier_eV": 0.25, "work_of_separation_J_per_m2": 2.68, "shortest_distance_across_A": 2.51, "interface_dipole_eV": -0.06}, "standard_errors": {}, "definitions": {"electron_barrier_eV": "The substrate's conduction edge less the Fermi level.", "hole_barrier_eV": "The Fermi level less the substrate's valence edge.", "work_of_separation_J_per_m2": "The energy to part the interface into two relaxed slabs, with the film still strained.", "shortest_distance_across_A": "The shortest distance between an atom of the substrate and one of the film.", "interface_dipole_eV": "How far joining raises the film's levels against the substrate's, from where a common vacuum level puts them."}, "search": ["the learned potential PET-MAD, with D3's dispersion, relaxed 32 placings, and has a work of separation of 2.92 J/m² for this one", "OsAl₂ ends, before relaxing and in one cell of its face, in Al, Os at 1.0 Å, Al at 2.0 Å, Al at 2.9 Å", "HfGe₂ ends, before relaxing and in one cell of its face, in HfGe₂, HfGe₂ at 1.9 Å"], "other_endings": [], "bonding": "shortest distance across 2.51 Å (Ge–Al, the film's atom first); contacts within 1.17 times their covalent radii and 0.7 Å of both atoms' shortest: Ge–Al 11.9 per nm² at 2.51–2.67 Å, Ge–Os 7.2 per nm² at 2.51–2.92 Å, Hf–Al 7.2 per nm² at 2.68–2.96 Å, Hf–Os 2.4 per nm² at 2.88–3.14 Å", "structure": {"cell_A": [[-3.149, -8.863, 0.0], [9.447, 0.0, 0.0], [0.0, 0.0, 50.4]], "symbols": "Al Os Al Al Os Al Al Os Al Al Os Al Al Os Al Al Os Al Al Os Al Al Os Al Al Os Al Al Os Al Al Os Al Al Os Al Al Os Al Al Os Al Al Os Al Al Os Al Al Os Al Al Os Al Al Os Al Al Os Al Al Os Al Al Os Al Al Os Al Al Os Al Al Os Al Al Os Al Al Os Al Al Os Al Al Os Al Al Os Al Al Os Al Al Os Al Al Os Al Al Os Al Al Os Al Al Os Al Al Os Al Al Os Al Al Os Al Al Os Al Al Os Al Al Os Al Al Os Al Al Os Al Al Os Al Al Os Al Al Os Al Al Os Al Hf Ge Ge Hf Ge Ge Hf Ge Ge Hf Ge Ge Hf Ge Ge Hf Ge Ge Hf Ge Ge Hf Ge Ge Hf Ge Ge Hf Ge Ge Hf Ge Ge Hf Ge Ge Hf Ge Ge Hf Ge Ge Hf Ge Ge Hf Ge Ge Hf Ge Ge Hf Ge Ge Hf Ge Ge Hf Ge Ge Hf Ge Ge", "substrate_atoms": 144, "positions_from_the_learned_potential_A": [[-0.0, -3.67, 7.3], [0.0, -0.95, 8.28], [7.87, -2.76, 9.22], [7.87, -0.31, 10.13], [0.0, -2.11, 11.22], [7.87, -3.92, 12.17], [7.87, -1.46, 13.15], [0.0, -3.27, 14.14], [0.0, -0.65, 15.14], [7.87, -2.58, 16.09], [0.0, -4.39, 17.09], [0.0, -1.77, 18.08], [7.87, -3.7, 19.03], [7.87, -1.08, 20.03], [0.0, -2.88, 21.03], [0.0, -0.38, 21.98], [7.87, -2.19, 22.97], [0.0, -4.0, 23.97], [0.01, -1.53, 24.93], [7.88, -3.36, 25.93], [7.91, -0.71, 26.95], [-0.02, -2.7, 27.85], [-1.57, -4.51, 29.02], [7.94, -1.91, 29.9], [3.15, -3.67, 7.3], [3.15, -0.95, 8.28], [1.58, -2.76, 9.22], [1.58, -0.31, 10.13], [3.15, -2.11, 11.22], [1.58, -3.92, 12.17], [1.57, -1.46, 13.15], [3.15, -3.27, 14.14], [3.15, -0.65, 15.14], [1.57, -2.58, 16.09], [3.15, -4.39, 17.09], [3.15, -1.77, 18.08], [1.57, -3.7, 19.03], [1.57, -1.08, 20.03], [3.15, -2.88, 21.03], [3.15, -0.38, 21.98], [1.57, -2.19, 22.97], [3.15, -4.0, 23.97], [3.14, -1.53, 24.94], [1.56, -3.36, 25.88], [1.53, -0.65, 26.98], [3.15, -2.66, 27.71], [1.63, -4.44, 28.78], [1.64, -1.96, 29.69], [-1.57, -8.1, 7.3], [-1.57, -5.38, 8.28], [6.3, -7.19, 9.22], [6.3, -4.74, 10.13], [-1.57, -6.54, 11.22], [6.3, -8.36, 12.17], [6.3, -5.89, 13.15], [-1.57, -7.7, 14.14], [-1.57, -5.08, 15.14], [6.3, -7.01, 16.09], [-1.57, -8.82, 17.09], [-1.57, -6.2, 18.08], [6.3, -8.13, 19.03], [6.3, -5.51, 20.03], [-1.57, -7.32, 21.03], [-1.57, -4.82, 21.98], [6.3, -6.63, 22.97], [-1.57, -8.43, 23.97], [-1.57, -5.97, 24.93], [6.31, -7.76, 25.93], [6.32, -5.19, 26.95], [-1.46, -7.1, 28.13], [0.01, -0.06, 28.94], [6.01, -6.25, 29.7], [6.3, -3.67, 7.3], [6.3, -0.95, 8.28], [4.73, -2.76, 9.22], [4.72, -0.31, 10.13], [6.3, -2.11, 11.22], [4.72, -3.92, 12.17], [4.72, -1.46, 13.15], [6.3, -3.27, 14.14], [6.3, -0.65, 15.14], [4.72, -2.58, 16.09], [6.3, -4.39, 17.09], [6.3, -1.77, 18.08], [4.72, -3.7, 19.03], [4.72, -1.08, 20.03], [6.3, -2.88, 21.03], [6.3, -0.38, 21.98], [4.72, -2.19, 22.97], [6.3, -4.0, 23.97], [6.3, -1.53, 24.93], [4.74, -3.34, 25.86], [4.74, -0.69, 26.96], [6.35, -2.68, 27.85], [4.72, -4.44, 28.72], [4.66, -2.06, 29.69], [1.57, -8.1, 7.3], [1.58, -5.38, 8.28], [0.0, -7.19, 9.22], [0.0, -4.74, 10.13], [1.58, -6.54, 11.22], [0.0, -8.36, 12.17], [0.0, -5.89, 13.15], [1.57, -7.7, 14.14], [1.57, -5.08, 15.14], [0.0, -7.01, 16.09], [1.57, -8.82, 17.09], [1.57, -6.2, 18.08], [0.0, -8.13, 19.03], [0.0, -5.51, 20.03], [1.57, -7.32, 21.03], [1.57, -4.82, 21.98], [0.0, -6.63, 22.97], [1.57, -8.43, 23.97], [1.56, -5.97, 24.92], [-0.01, -7.75, 25.97], [-0.02, -5.17, 26.98], [1.55, -7.09, 27.95], [3.2, -0.15, 28.94], [0.34, -5.75, 30.36], [4.72, -8.1, 7.3], [4.73, -5.38, 8.28], [3.15, -7.19, 9.22], [3.15, -4.74, 10.13], [4.72, -6.54, 11.22], [3.15, -8.36, 12.17], [3.15, -5.89, 13.15], [4.72, -7.7, 14.14], [4.72, -5.08, 15.14], [3.15, -7.01, 16.09], [4.72, -8.82, 17.09], [4.72, -6.2, 18.08], [3.15, -8.13, 19.03], [3.15, -5.51, 20.03], [4.72, -7.32, 21.03], [4.72, -4.82, 21.98], [3.15, -6.63, 22.97], [4.72, -8.43, 23.97], [4.73, -5.96, 24.92], [3.14, -7.78, 25.91], [3.14, -5.16, 26.88], [4.65, -7.15, 27.81], [6.29, -0.13, 28.87], [3.22, -6.13, 29.84], [3.16, -1.21, 42.73], [-1.4, -4.41, 43.1], [2.4, -3.96, 43.0], [0.55, -5.25, 41.15], [4.88, -2.2, 40.94], [1.31, -2.51, 41.16], [3.09, -1.25, 39.12], [-1.02, -4.15, 39.15], [2.36, -3.98, 39.18], [0.6, -5.22, 37.27], [4.82, -2.25, 37.27], [1.34, -2.48, 37.27], [3.12, -1.22, 35.4], [-1.13, -4.19, 35.36], [2.35, -3.97, 35.36], [0.51, -5.22, 33.49], [4.88, -2.3, 33.61], [1.3, -2.53, 33.46], [3.16, -1.23, 31.94], [-1.28, -4.18, 31.53], [2.32, -3.92, 31.32], [-2.09, -7.11, 42.73], [5.95, -1.46, 43.1], [0.3, -1.0, 43.0], [7.9, -2.3, 41.15], [-0.37, -8.11, 40.94], [5.51, -8.41, 41.16], [-2.15, -7.16, 39.12], [6.32, -1.2, 39.15], [0.26, -1.03, 39.18], [7.95, -2.26, 37.27], [-0.43, -8.16, 37.27], [5.54, -8.39, 37.27], [-2.1, -7.15, 35.39], [6.29, -1.24, 35.41], [0.3, -1.04, 35.39], [7.92, -2.22, 33.45], [-0.22, -7.99, 33.5], [5.62, -8.39, 33.49], [-1.88, -7.19, 31.64], [6.13, -1.19, 31.51], [0.3, -0.89, 31.54], [5.26, -4.16, 42.73], [0.7, -7.36, 43.1], [4.5, -6.91, 43.0], [2.65, -8.21, 41.15], [6.98, -5.16, 40.94], [3.41, -5.46, 41.16], [5.19, -4.2, 39.12], [1.07, -7.11, 39.15], [4.46, -6.94, 39.18], [2.7, -8.17, 37.27], [6.92, -5.2, 37.27], [3.44, -5.44, 37.27], [5.21, -4.22, 35.42], [1.03, -7.11, 35.43], [4.46, -6.91, 35.37], [2.68, -8.2, 33.54], [6.87, -5.25, 33.49], [3.35, -5.44, 33.37], [5.23, -4.14, 31.6], [1.52, -8.02, 30.78], [4.59, -6.94, 31.78]], "relaxed_positions_A": [[-0.0, -3.67, 7.3], [0.0, -0.95, 8.28], [7.87, -2.76, 9.22], [7.87, -0.31, 10.13], [0.0, -2.11, 11.22], [7.87, -3.92, 12.17], [7.87, -1.46, 13.15], [0.0, -3.27, 14.14], [0.0, -0.65, 15.14], [7.87, -2.58, 16.09], [0.0, -4.39, 17.09], [0.0, -1.77, 18.08], [7.87, -3.7, 19.03], [7.87, -1.08, 20.03], [0.0, -2.88, 21.03], [0.0, -0.38, 21.98], [7.87, -2.19, 22.97], [0.0, -4.0, 23.97], [0.01, -1.5, 24.93], [7.88, -3.33, 25.94], [7.91, -0.71, 26.95], [-0.01, -2.67, 27.86], [-1.58, -4.48, 29.01], [7.92, -1.88, 29.88], [3.15, -3.67, 7.3], [3.15, -0.95, 8.28], [1.58, -2.76, 9.22], [1.58, -0.31, 10.13], [3.15, -2.11, 11.22], [1.58, -3.92, 12.17], [1.57, -1.46, 13.15], [3.15, -3.27, 14.14], [3.15, -0.65, 15.14], [1.57, -2.58, 16.09], [3.15, -4.39, 17.09], [3.15, -1.77, 18.08], [1.57, -3.7, 19.03], [1.57, -1.08, 20.03], [3.15, -2.88, 21.03], [3.15, -0.38, 21.98], [1.57, -2.19, 22.97], [3.15, -4.0, 23.97], [3.14, -1.5, 24.94], [1.56, -3.33, 25.89], [1.55, -0.65, 26.98], [3.15, -2.65, 27.71], [1.63, -4.42, 28.81], [1.66, -1.91, 29.68], [-1.57, -8.1, 7.3], [-1.57, -5.38, 8.28], [6.3, -7.19, 9.22], [6.3, -4.74, 10.13], [-1.57, -6.54, 11.22], [6.3, -8.36, 12.17], [6.3, -5.89, 13.15], [-1.57, -7.7, 14.14], [-1.57, -5.08, 15.14], [6.3, -7.01, 16.09], [-1.57, -8.82, 17.09], [-1.57, -6.2, 18.08], [6.3, -8.13, 19.03], [6.3, -5.51, 20.03], [-1.57, -7.32, 21.03], [-1.57, -4.82, 21.98], [6.3, -6.63, 22.97], [-1.57, -8.43, 23.97], [-1.58, -5.94, 24.93], [6.31, -7.74, 25.95], [6.3, -5.16, 26.95], [-1.51, -7.07, 28.05], [0.02, -0.04, 28.94], [6.04, -6.22, 29.64], [6.3, -3.67, 7.3], [6.3, -0.95, 8.28], [4.73, -2.76, 9.22], [4.72, -0.31, 10.13], [6.3, -2.11, 11.22], [4.72, -3.92, 12.17], [4.72, -1.46, 13.15], [6.3, -3.27, 14.14], [6.3, -0.65, 15.14], [4.72, -2.58, 16.09], [6.3, -4.39, 17.09], [6.3, -1.77, 18.08], [4.72, -3.7, 19.03], [4.72, -1.08, 20.03], [6.3, -2.88, 21.03], [6.3, -0.38, 21.98], [4.72, -2.19, 22.97], [6.3, -4.0, 23.97], [6.3, -1.5, 24.93], [4.73, -3.32, 25.87], [4.73, -0.68, 26.95], [6.33, -2.64, 27.85], [4.71, -4.39, 28.76], [4.64, -2.0, 29.68], [1.57, -8.1, 7.3], [1.58, -5.38, 8.28], [0.0, -7.19, 9.22], [0.0, -4.74, 10.13], [1.58, -6.54, 11.22], [0.0, -8.36, 12.17], [0.0, -5.89, 13.15], [1.57, -7.7, 14.14], [1.57, -5.08, 15.14], [0.0, -7.01, 16.09], [1.57, -8.82, 17.09], [1.57, -6.2, 18.08], [0.0, -8.13, 19.03], [0.0, -5.51, 20.03], [1.57, -7.32, 21.03], [1.57, -4.82, 21.98], [0.0, -6.63, 22.97], [1.57, -8.43, 23.97], [1.56, -5.94, 24.92], [-0.01, -7.74, 25.97], [-0.01, -5.14, 26.96], [1.59, -7.06, 27.9], [3.19, -0.01, 29.03], [0.23, -6.02, 30.05], [4.72, -8.1, 7.3], [4.73, -5.38, 8.28], [3.15, -7.19, 9.22], [3.15, -4.74, 10.13], [4.72, -6.54, 11.22], [3.15, -8.36, 12.17], [3.15, -5.89, 13.15], [4.72, -7.7, 14.14], [4.72, -5.08, 15.14], [3.15, -7.01, 16.09], [4.72, -8.82, 17.09], [4.72, -6.2, 18.08], [3.15, -8.13, 19.03], [3.15, -5.51, 20.03], [4.72, -7.32, 21.03], [4.72, -4.82, 21.98], [3.15, -6.63, 22.97], [4.72, -8.43, 23.97], [4.74, -5.93, 24.91], [3.14, -7.76, 25.91], [3.15, -5.14, 26.88], [4.64, -7.14, 27.81], [6.28, -0.11, 28.87], [3.21, -6.14, 29.83], [3.16, -1.19, 42.75], [-1.4, -4.39, 43.13], [2.4, -3.94, 43.03], [0.55, -5.24, 41.18], [4.88, -2.19, 40.97], [1.31, -2.49, 41.19], [3.09, -1.23, 39.15], [-1.02, -4.14, 39.18], [2.36, -3.97, 39.21], [0.6, -5.2, 37.3], [4.82, -2.23, 37.3], [1.34, -2.47, 37.3], [3.13, -1.18, 35.43], [-1.1, -4.18, 35.37], [2.37, -3.95, 35.37], [0.57, -5.18, 33.45], [4.82, -2.33, 33.64], [1.32, -2.5, 33.48], [3.16, -1.19, 31.95], [-1.11, -4.2, 31.46], [2.36, -3.86, 31.29], [-2.09, -7.1, 42.75], [5.95, -1.44, 43.13], [0.3, -0.99, 43.03], [7.9, -2.28, 41.18], [-0.37, -8.09, 40.97], [5.51, -8.4, 41.19], [-2.15, -7.14, 39.15], [6.32, -1.18, 39.18], [0.26, -1.01, 39.21], [7.95, -2.25, 37.3], [-0.43, -8.14, 37.3], [5.54, -8.38, 37.3], [-2.09, -7.11, 35.41], [6.26, -1.24, 35.4], [0.29, -1.02, 35.39], [7.94, -2.22, 33.42], [-0.22, -7.97, 33.52], [5.62, -8.37, 33.52], [-1.92, -7.15, 31.67], [6.11, -1.24, 31.56], [0.3, -0.85, 31.54], [5.26, -4.14, 42.75], [0.7, -7.35, 43.13], [4.5, -6.89, 43.03], [2.65, -8.19, 41.18], [6.98, -5.14, 40.97], [3.41, -5.44, 41.19], [5.19, -4.19, 39.15], [1.08, -7.09, 39.18], [4.46, -6.92, 39.21], [2.7, -8.15, 37.3], [6.92, -5.19, 37.3], [3.44, -5.42, 37.3], [5.25, -4.18, 35.46], [1.02, -7.1, 35.43], [4.46, -6.9, 35.38], [2.71, -8.17, 33.53], [6.91, -5.17, 33.48], [3.41, -5.39, 33.37], [5.25, -4.11, 31.57], [1.65, -7.99, 30.83], [4.61, -6.94, 31.75]], "largest_force_eV_per_A": 0.049}, "notes_on_the_results": {"warnings": ["The slab of OsAl₂ carries a field, by which its levels are put 0.17 eV lower at the interface than in its middle. The values are less sure for that.", "Alone, the slab of OsAl₂ has states deep in its gap, as a face that isn't fully reconstructed does. Its bare levels, the dipole and the work may therefore be far from a real surface's, and so may the line-up where the crystals hardly bond.", "The joined cell has rearranged, moving an atom of Ge in HfGe₂ by 1.4 Å, and another search could end elsewhere."]}, "run_times": ["structure search with the learned potential PET-MAD and D3 (207 atoms): 315 s on 16 vCPUs (AMD EPYC).", "r²SCAN+rVV10 potentials and edges of a bulk crystal in our DFT code (3 atoms): 3 s on 16 vCPUs (AMD EPYC).", "HSE06 band edges of a bulk crystal in our DFT code (3 atoms): 5 s on 16 vCPUs (AMD EPYC).", "r²SCAN+rVV10 relaxation of a slab in our DFT code, 3 runs (63 to 207 atoms): 101 to 629 s each on 16 vCPUs (AMD EPYC).", "r²SCAN+rVV10 single point of a slab in our DFT code (207 atoms): 335 s on 60 vCPUs (Intel Xeon).", "r²SCAN+rVV10 single point of a slab in our DFT code, 2 runs (63 to 144 atoms): 66 to 122 s each on 16 vCPUs (AMD EPYC)."]}